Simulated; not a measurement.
{"formula": "CsTiPo2", "space_group": "C2/c", "property": "effective masses", "method": {"name": "r²SCAN+rVV10 without spin–orbit coupling or phonons, as the bare bands' conductivity masses, averaged over each edge's carriers at 300 K", "program": "The DFT code and BoltzTraP2 26.3.1"}, "notes": ["A carrier's mass is the harmonic mean over directions.", "The distance to the next band is the least at one k-point, among the states within 0.1 eV of the edge.", "Spin–orbit coupling on its heavy atoms can change the masses markedly.", "The moments are held in their order, which a real crystal may have lost at 300 K. Another order, even of nearly the same energy, can halve or double a heavy mass.", "Values are capped at 50 mₑ. A heavier mass is only rough, and the interpolation's noise can make it far too light.", "The remaining notes are on the crystal's structure and ground state.", "Nearly all the compounds of Po from which the hull is built are copies of like elements' compounds, so a missing competing phase is likelier than usual.", "Without a U, the gap in r²SCAN+rVV10 of a compound with moments on an open d shell can be several times too narrow.", "r²SCAN+rVV10 can choose the wrong magnetic order, or give one to a crystal that really has none."], "caution": "Some of these results are doubtful; see the notes after them.", "values": {"electron_mass_mₑ": 1.6, "electron_masses_by_direction_mₑ": {"along c": 0.54, "along b": "over 50", "normal to the bc plane": "over 50"}, "electron_density_of_states_mass_mₑ": 5.2, "effective_density_of_conduction_states_at_300_K_per_cm3": 2.9e+20, "distance_to_the_next_conduction_band_of_its_spin_eV": 0.27, "hole_mass_mₑ": 8.9, "hole_masses_by_direction_mₑ": {"along c": 3.0, "normal to the bc plane": "over 50", "along b": "over 50"}, "hole_density_of_states_mass_mₑ": 13, "effective_density_of_valence_states_at_300_K_per_cm3": 1.2e+21, "distance_to_the_next_valence_band_of_its_spin_eV": 0.01}, "structure": {"cell": {"a": 8.25, "b": 13.742, "c": 6.581, "beta": 113.69}, "sites": [["Cs", "4e", 0, 0.1422, 0.25], ["Ti", "4e", 0, 0.5014, 0.25], ["Po", "8f", 0.2062, 0.3858, 0.1062]], "relaxed_in": "r²SCAN+rVV10", "starting_structure": "a guess, made by putting other elements into another crystal's structure, with its cell estimated from like compounds, by learned potentials and a fit to DFT's volumes"}, "ground_state": {"method": "r²SCAN+rVV10", "program": "dft", "energy_above_hull_meV_per_atom": 0, "magnetic_order": "antiferromagnetic"}, "notes_on_the_results": {"notes": ["Electrons: 0.54 mₑ along c, 370 along b and 780 normal to the bc plane, with a harmonic mean of 1.62. Their density-of-states mass, with all bands and valleys, is 5.15 mₑ. At the edge's own wavevector, the next band of its spin lies 0.39 eV higher. Among the states within 0.1 eV of the edge, that vertical distance falls to about 0.27 eV.", "Holes: 3.04 mₑ along c, over 290 normal to the bc plane and over 290 along b, with a harmonic mean of 8.95. Their density-of-states mass, with all bands and valleys, is 13.4 mₑ. At the edge's own wavevector, the next band of its spin lies 0.18 eV lower. Among the states within 0.1 eV of the edge, that vertical distance falls to about 0.01 eV.", "HSE06 puts a band edge in another valley, so the masses may differ from these.", "The gap of these bands, 0.95 eV, is well under HSE06's, 1.79, but HSE06 can overstate the gaps of such compounds, so either may be the nearer.", "The magnetic cell is twice as large as the crystal's primitive cell. That folds the bands, so the next band can be the same one, brought from another wavevector.", "The remaining notes are on the crystal's structure and ground state.", "The ground state's band edges weren't searched for again with spin–orbit coupling, so its gap with that may be too wide."], "on_the_method": {"known_error": "We have no test on magnets or on bands as narrow as its holes', whose masses depend strongly on the functional, and whose real carriers often hop as small polarons."}}, "run_times": {"this_property": ["r²SCAN+rVV10 single point with band energies, 6 runs (16 atoms, 64 k-points, spin-polarised): from 77 s (bands at 2 k-points) to 9.5 min (bands at 298 k-points) on 16 vCPUs (Intel Xeon), summing to 36 min.", "BoltzTraP2, band interpolation and Boltzmann transport (16 atoms, 12 bands, 564 irreducible k-points): 7 s on 4 vCPUs (Intel Xeon).", "Together these used 9.7 vCPU-hours."]}}